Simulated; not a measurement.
{"reaction": "Nb((CH3)3CN)(N(CH3)2)3 + H2 → NbH((CH3)3CNH)(N(CH3)2)3", "what": "Addition in the gas: the H–H bond of H2 adds across Nb=(CH3)3CN, with H going to Nb.", "abbreviations": {"(CH3)3CN": "tert-butylimido, bound by N"}, "about": "One reaction of two uncharged molecules in the gas. The first is a precursor for atomic layer or chemical vapour deposition, a fragment of one or the product of its earlier exchanges, and the other a co-reactant, etchant, by-product or radical that it may meet. Such reactions run where doses overlap, and are only analogues of those on a surface. The reaction was listed by rule, so the same pair may react faster in another way, and its molecules may never have been made. Each is taken as a monomer, though some, such as BH3 and many of Al's, dimerise. Formulas show which atoms are joined, and no multiple bonds.", "method": {"program": "PySCF 2.15.1, in Gaussian basis sets with density fitting. Elements beyond Kr have scalar-relativistic core potentials, and lighter ones no relativity.", "search": "The learned potential OrbMol-v2 searched each molecule's shapes, conformers and spins. It sought the path from random guesses with the bonds half made, and by drawing the free molecules together, and followed each saddle down on both sides. Isomers of one complex are taken to interconvert freely.", "structures": "The lowest few forms of each molecule and the lowest path's saddles were relaxed in ωB97X-D3(BJ), in def2-TZVP with def2-SVP on C and H. So were that path's intermediates, and the reactants' complex and the deepest one where the potential binds them by over 34 kJ/mol, in one whole spin. That functional also gave the harmonic vibrations (by finite differences), the dipoles, the Mayer bond orders and the Hirshfeld charges, whose free atoms are spherical, spin-restricted Hartree–Fock ones.", "energies": "Single points on those structures in def2-TZVPD, with no counterpoise correction. ωB97M-V is the main method, and each molecule has the spin that is lowest in it. Open shells are unrestricted, and so is a singlet saddle, pair's complex or molecule with a partly filled d shell, where ωB97X-D3(BJ) finds that lower. Those states were tested for stability only in that functional, from which the others start. The d⁰ molecules of Cr, Ru and Os were tested too, unless a doubt says otherwise, but are taken as open shells only where all four functionals prefer that by 8 kJ/mol or more, since exact exchange favours it. Other singlet molecules are restricted and untested. r²SCAN has no exact exchange, and usually puts barriers too low. Spin–orbit coupling is left out, but for the levels of free O, OH and halogen atoms, which are from separate first-order PBE0 runs in our DFT code.", "thermal_terms": "Ideal gases at 1 bar, of rigid rotors with unscaled harmonic vibrations, each in one conformer. The entropy of modes under about 100 cm⁻¹ is damped by Grimme's formula. All the methods share these terms.", "rates": "Transition-state theory from the free reactants over each saddle, with Eckart's tunnelling. That is in series with their meeting, as hard spheres 5 Å across, and with the products' parting, by detailed balance with such a meeting (or for a single product, with its falling apart at kT/h). They're forward rates, in the limit of high pressure, with any complex in a steady state. An error of 10 kJ/mol changes one eightfold at 300 °C. The shared entropies' error can be tenfold too, and isn't in the spread."}, "known_errors": ["Against measurements on small molecules, ωB97M-V missed three of our five marks. Its reaction enthalpies are off by 7 kJ/mol on average (8%) in 27 cases with no transition metal, which passed, and by 20 (24%) in 14 with one, which missed. Its 16 rates of abstraction are off threefold on average, which passed. Its 12 other rates are off twentyfold, and their changes between like cases by 106%, which missed. The worst are its only two of transition metals: Ti(NMe2)4 with NH3 is ten million times too slow, for no known reason, and Fe(CO)4 with H2, which changes spin, 20,000 times too fast. Its 20 activation energies are off by 7 kJ/mol (42%), which missed. In that order CCSD(T), which lacks that Ti case, is off by 6%, 16%, elevenfold, eightfold and 21%. Four more cases have no calculated rate. Nearly all the rates are of silanes and germanes, and none is of Mo, W, Ru, Rh or Ir, nor of an exchange between centres, a silylation, an addition to an oxo or a transfer of O.", "In 47 random cases with a rate, most of them small, a separate search from other random starts gave one over ten times higher in 1 (2%), by 300,000 times, and over ten times lower in 2.", "DFT refines only the potential's lowest saddle for a stage, unless that fails. "], "molecules": {"Nb((CH3)3CN)(N(CH3)2)3": {"spin": "singlet", "charges_e": ["Nb +0.78"], "dipole_D": 0.88, "symmetry_number": 3}, "H2": {"spin": "singlet", "reacting_bonds": ["H–H 0.76 Å, order 1.00"], "dipole_D": 0.0, "symmetry_number": 2}, "NbH((CH3)3CNH)(N(CH3)2)3": {"spin": "singlet", "reacting_bonds": ["Nb–H 1.74 Å, order 0.94", "H–N 1.02 Å, order 0.93"], "charges_e": ["Nb +0.76"], "dipole_D": 1.88, "symmetry_number": 1}}, "the_parted_bond_in_the_product": "H–H 3.07 Å, order 0.00", "reaction_enthalpy_at_298_K_kJ_mol": {"ωB97M-V": 28.8, "PW6B95-D3(BJ)": 35.5, "PBE0-D3(BJ)": 26.0, "r²SCAN-D4": 30.8, "range": "9.5 kJ/mol, 31% of their mean size", "signs": "agree"}, "of_which_zero_point_kJ_mol": 23.7, "reaction_entropy_at_298_K_J_mol_K": -114.5, "ωB97M-V_reaction_free_energy_at_1_bar_kJ_mol": {"100 °C": 71.7, "200 °C": 83.7, "300 °C": 95.8, "400 °C": 107.9}, "paths": [{"whole_spin": "singlet", "tries": 176, "path": "The lowest found. A lower one may exist.", "stages": [{"saddle_between": "the reactants' complex and the product, by descents on the potential, whose saddle is like this one", "imaginary_mode_cm-1": "1451i", "enthalpy_over_the_free_reactants_at_298_K_kJ_mol": {"ωB97M-V": 132.3, "PW6B95-D3(BJ)": 131.8, "PBE0-D3(BJ)": 116.8, "r²SCAN-D4": 113.0, "range": "19.3 kJ/mol, 16% of their mean size", "signs": "agree"}, "of_which_zero_point_kJ_mol": 8.4, "entropy_at_298_K_J_mol_K": -108.9, "parting": ["H–H 1.14 Å, order 0.39"], "forming": ["Nb–H 2.04 Å, order 0.60", "H–N 1.28 Å, order 0.38"], "other_bonds_between_the_two": ["Nb–H 1.92 Å, order 0.28"], "charge_on_the_first_reactants_atoms_e": 0.09, "structure_Å": "Nb 0.00 0.00 0.00; C 0.40 2.94 -2.55; H 0.57 3.56 -3.45; H 0.99 3.35 -1.72; H -0.67 3.01 -2.28; C 0.78 1.48 -2.81; C -0.08 0.89 -3.94; H -1.15 0.94 -3.67; H 0.18 -0.17 -4.11; H 0.07 1.44 -4.88; C 2.27 1.38 -3.17; H 2.89 1.79 -2.36; H 2.49 1.93 -4.10; H 2.56 0.33 -3.33; N 0.54 0.73 -1.59; C -2.62 -1.22 0.95; H -3.65 -0.91 0.72; H -2.29 -0.65 1.84; H -2.66 -2.29 1.23; N -1.73 -0.99 -0.17; C -2.18 -1.68 -1.36; H -1.52 -1.47 -2.21; H -2.20 -2.78 -1.22; H -3.21 -1.36 -1.64; C 1.13 -1.36 2.33; H 0.04 -1.37 2.50; H 1.45 -2.41 2.15; H 1.60 -1.02 3.28; N 1.47 -0.50 1.22; C 2.89 -0.47 0.93; H 3.09 0.20 0.09; H 3.47 -0.11 1.80; H 3.27 -1.48 0.67; C -1.92 2.10 0.80; H -2.79 1.92 1.48; H -2.22 1.78 -0.21; H -1.75 3.19 0.76; N -0.74 1.39 1.24; C -0.32 1.81 2.56; H -0.16 2.90 2.61; H -1.07 1.55 3.34; H 0.63 1.32 2.83; H 0.79 -0.52 -1.67; H 0.74 -1.52 -1.14"}]}], "rates": {"°C": [100, 200, 300, 400], "log10_rate_constant_cm3_per_molecule_and_s": {"ωB97M-V": [-29.9, -26.2, -23.8, -22.0], "PW6B95-D3(BJ)": [-29.9, -26.2, -23.7, -21.9], "PBE0-D3(BJ)": [-27.8, -24.5, -22.3, -20.8], "r²SCAN-D4": [-27.2, -24.1, -22.0, -20.5], "range": [2.7, 2.1, 1.8, 1.5]}, "ωB97M-V_log10_chance_per_collision": [-21.1, -17.5, -15.0, -13.3], "ωB97M-V_limited_at_300_°C_by": "a saddle", "ωB97M-V_tunnelling_factor_at_the_highest_saddle": [5.6, 2.6, 1.9, 1.6]}, "doubts": ["A single product has to lose its energy in collisions, so at a reactor's low pressure the rate can be far lower, or the product may fall apart in another way."], "run_times": ["search over shapes, conformers and spins, with the learned potential OrbMol-v2, 2 runs (42 to 44 atoms): 167 to 233 s each on 16 vCPUs (AMD EPYC, Intel Xeon).", "ωB97X-D3(BJ) relaxations and vibrations, and single points in four functionals, in PySCF, 2 runs (42 to 44 atoms): 6,099 to 8,097 s each on 32 vCPUs (AMD EPYC).", "search over shapes, conformers and spins, with the learned potential OrbMol-v2 (2 atoms): 12 s on 4 vCPUs (Intel Xeon).", "ωB97X-D3(BJ) relaxations and vibrations, and single points in four functionals, in PySCF (2 atoms): 8 s on 4 vCPUs (AMD EPYC).", "search for a reaction's path, with the learned potential OrbMol-v2 (44 atoms): 2,060 s on 16 vCPUs (AMD EPYC).", "ωB97X-D3(BJ) saddle search and vibrations, and single points in four functionals, in PySCF (44 atoms): 6,376 s on 32 vCPUs (AMD EPYC).", "search for a reaction's path, with the learned potential OrbMol-v2 (44 atoms): 2,164 s on 32 vCPUs (AMD EPYC)."]}